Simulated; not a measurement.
{"formula": "Ta3Nb4", "space_group": "I4/mmm", "property": "plasma frequency and Fermi velocity", "method": {"name": "r²SCAN", "program": "The DFT code and BoltzTraP2 26.3.1", "known_error": "In our tests on 28 metals, its plasma frequencies missed the measured ones by 13% in the median and were mostly too high, most of all in the magnets Fe and FeSn, at 1.7 and 2.6 times the measured."}, "notes": ["BoltzTraP2 interpolated the bands from 7165 irreducible k-points. The sums over the Fermi surface are at 300 K, without spin–orbit coupling. The plasma frequency is Drude's, unscreened. All electrons are taken to have one mean free path λ, which isn't calculated. Correlations that make electrons heavier are left out."], "structure": {"cell": {"a": 3.302, "c": 23.139}, "sites": [["Ta", "2a", 0, 0, 0], ["Ta", "4e", 0, 0, 0.1428], ["Nb", "4e", 0, 0, 0.2853], ["Nb", "4e", 0, 0, 0.4286]], "relaxed_in": "r²SCAN", "starting_structure": "a guess, made by putting other elements into another crystal's structure, and relaxing or resizing it with learned potentials"}, "values": {"plasma_frequency_eV": 8.25, "rms_fermi_velocity_1e5_m_per_s": 5.96, "resistivity_times_mean_free_path_1e-16_ohm_m2": 4.55, "lowest_plasma_frequency_eV": 7.84, "highest_plasma_frequency_eV": 8.45, "resistivity_times_mean_free_path_along_best_axis_1e-16_ohm_m2": 4.28, "resistivity_times_mean_free_path_along_worst_axis_1e-16_ohm_m2": 5.18}, "ground_state": {"method": "r²SCAN", "program": "dft", "energy_above_hull_meV_per_atom": 8, "magnetic_order": "none"}, "notes_on_the_results": {"notes": ["The plasma frequency is 8.45 eV in the ab plane and 7.84 along c, with a root mean square of 8.25. On their own k-mesh, these sums have 1.32 states per eV and atom at the Fermi level.", "The resistivity times λ is 4.28 × 10⁻¹⁶ Ω m² in the ab plane and 5.18 along c, with a harmonic mean of 4.55."]}, "run_times": {"this_property": ["r²SCAN single point with band energies, 2 runs (7 atoms, 400 k-points): 13 s (bands at 72 k-points) and 16 s (bands at 157 k-points) on 4 vCPUs (AMD EPYC).", "r²SCAN single point with band energies, 13 runs (7 atoms, 400 k-points): from 7 s (bands at 320 k-points) to 23 s (bands at 1,792 k-points) on 16 vCPUs (AMD EPYC), summing to 3.1 min.", "BoltzTraP2, band interpolation and Boltzmann transport, 5 runs (7 atoms, 11 bands): from 12 s (416 irreducible k-points) to 67 s (2,436 irreducible k-points) on 4 vCPUs (AMD EPYC), summing to 2.1 min.", "BoltzTraP2, band interpolation and Boltzmann transport (7 atoms, 11 bands, 7,165 irreducible k-points): 4.8 min on 32 vCPUs (AMD EPYC).", "Together these used 3.5 vCPU-hours."]}}